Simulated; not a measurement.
{"series": "Adsorption of GaEt3 on bare oxides", "what_changes": "the oxide", "about": "These values are gathered from the members' own records, and the series may have further members that aren't given here. A pair of members is compared in the methods that have both. The methods disagree on it if two put it in opposite orders, each by more than any stated margin, and it's otherwise too close to tell if one is within that margin. Signs are counted likewise. A percentage is null where the mean size is within the margin. Agreement between methods doesn't show that they're right.", "quantities": [{"quantity": "adsorption energy, in eV", "methods_and_checks": ["Plane-wave PAW DFT, with one adsorbate in a periodic slab's cell. A learned potential proposed the poses, r²SCAN+rVV10 relaxed the best, and the other functionals took its lowest structure, which they relaxed again on metals and left as it was elsewhere, so another form may be lower in them. Each value is for the lowest structure found in which the adsorbate stays whole, counted from the clean slab and the free adsorbate, and is negative for binding. A member that reacted in every start, or in effect in its lowest structure, is missing. Reactions weren't searched for and no barrier was calculated, so a member with no remark on a lower product may be only metastable too. Members can also differ in their cell, as each one's coverage shows, and unlike surfaces in their slab's thickness and in how fully they're ended."], "members": [{"member": "bare MgO(100)", "note": "0.7 per nm²; Ga bonded to the surface's O at 2.06 Å; its class is unchecked against measurements", "r²SCAN+rVV10": -1.47, "rev-vdW-DF2": -1.12, "RPBE-D3": -1.57, "HSE06-D3": -1.81, "ωB97M-V": -1.48}, {"member": "bare α-Al₂O₃(0001)", "note": "0.7 per nm²; C bonded to the surface's Al at 2.07 Å; the search also met a lower product of a reaction, at -2.82 eV in r²SCAN+rVV10; its class is unchecked against measurements", "r²SCAN+rVV10": -2.23, "rev-vdW-DF2": -1.85, "RPBE-D3": -1.8, "HSE06-D3": -2.37, "ωB97M-V": -2.24}, {"member": "bare α-quartz SiO₂(0001), closed by siloxane bridges", "note": "0.7 per nm²; no bond to the surface; its class is unchecked against measurements", "r²SCAN+rVV10": -0.64, "rev-vdW-DF2": -0.56, "RPBE-D3": -0.64, "HSE06-D3": -0.76, "ωB97M-V": -0.72}, {"member": "bare anatase TiO₂(101)", "note": "0.9 per nm²; Ga bonded to the surface's O at 2.14 Å; its class is unchecked against measurements", "r²SCAN+rVV10": -1.44, "rev-vdW-DF2": -1.12, "RPBE-D3": -1.28, "HSE06-D3": -1.57, "ωB97M-V": -1.42}, {"member": "bare Cu₂O(111)", "note": "0.8 per nm²; C bonded to the surface's Cu at 1.97 Å, with 1 Ga–C bond much stretched; counted from another form of the clean slab, 0.12 eV below its first in r²SCAN+rVV10; the search also met a lower product of a reaction, at -2.88 eV in r²SCAN+rVV10; its class is unchecked against measurements; its own record has a doubt", "r²SCAN+rVV10": -2.05, "rev-vdW-DF2": -1.61, "RPBE-D3": -2.14, "HSE06-D3": -2.22, "ωB97M-V": -2.09}, {"member": "bare wurtzite ZnO(10-10)", "note": "0.7 per nm²; Ga bonded to the surface's O at 1.96 Å; its class is unchecked against measurements", "r²SCAN+rVV10": -2.19, "rev-vdW-DF2": -1.73, "RPBE-D3": -1.99, "HSE06-D3": -2.17, "ωB97M-V": -2.13}, {"member": "bare β-Ga₂O₃(010)", "note": "0.7 per nm²; Ga bonded to the surface's O at 2.02 Å; counted from a metastable form of the clean slab; the search also met a lower product of a reaction, at -3.91 eV in r²SCAN+rVV10; its class is unchecked against measurements", "r²SCAN+rVV10": -2.25, "rev-vdW-DF2": -1.72, "RPBE-D3": -1.48, "HSE06-D3": -2.2, "ωB97M-V": -2.18}, {"member": "bare bixbyite Y₂O₃(111)", "note": "0.5 per nm²; Ga bonded to the surface's O at 1.94 Å; its class is unchecked against measurements", "r²SCAN+rVV10": -2.51, "rev-vdW-DF2": -2.07, "RPBE-D3": -2.01, "HSE06-D3": -2.7, "ωB97M-V": -2.55}, {"member": "bare monoclinic ZrO₂(-111)", "note": "0.8 per nm²; Ga bonded to the surface's O at 1.95 Å; its class is unchecked against measurements", "r²SCAN+rVV10": -1.83, "rev-vdW-DF2": -1.43, "RPBE-D3": -1.44, "HSE06-D3": -2.0, "ωB97M-V": -1.9}, {"member": "bare bixbyite In₂O₃(111)", "note": "0.6 per nm²; Ga bonded to the surface's O at 2.01 Å; its class is unchecked against measurements", "r²SCAN+rVV10": -1.88, "rev-vdW-DF2": -1.37, "RPBE-D3": -1.19, "HSE06-D3": -1.93, "ωB97M-V": -1.89}, {"member": "bare rutile SnO₂(110)", "note": "0.8 per nm²; Ga bonded to the surface's O at 1.90 Å, with 1 Ga–C bond much stretched; on a denser k-mesh than usual; this state may have a partly filled band, so its energy may depend more than usual on the coverage; the search also met a lower product of a reaction, at -3.57 eV in r²SCAN+rVV10; that product may have a partly filled band, so its energy may depend more than usual on the coverage; its class is unchecked against measurements; its own record has a doubt", "r²SCAN+rVV10": -1.81, "rev-vdW-DF2": -1.68, "RPBE-D3": -1.43}, {"member": "bare hexagonal La₂O₃(0001)", "note": "0.8 per nm²; Ga bonded to the surface's O at 1.98 Å; its class is unchecked against measurements", "r²SCAN+rVV10": -1.82, "rev-vdW-DF2": -1.43, "RPBE-D3": -1.32, "HSE06-D3": -2.12, "ωB97M-V": -1.85}, {"member": "bare monoclinic HfO₂(-111)", "note": "0.8 per nm²; Ga bonded to the surface's O at 1.94 Å; its class is unchecked against measurements", "r²SCAN+rVV10": -1.91, "rev-vdW-DF2": -1.46, "RPBE-D3": -1.43, "HSE06-D3": -2.03, "ωB97M-V": -1.96}], "agreement": {"margin": 0.05, "all methods": {"on_each_member's_sign": {"agree": 13, "disagree": 0}, "on_each_pair's_order": {"agree": 45, "disagree": 19, "too_close_to_tell": 14}}, "rev-vdW-DF2 against r²SCAN+rVV10": {"on_each_member's_sign": {"agree": 13, "disagree": 0}, "on_each_pair's_order": {"agree": 61, "disagree": 4, "too_close_to_tell": 13}, "mean_difference": 0.375, "mean_absolute_difference_as_percent_of_the_mean_size": 20.3, "mean_absolute_difference_in_changes_between_members_as_percent_of_their_mean_size": 28.2}, "RPBE-D3 against r²SCAN+rVV10": {"on_each_member's_sign": {"agree": 13, "disagree": 0}, "on_each_pair's_order": {"agree": 49, "disagree": 14, "too_close_to_tell": 15}, "mean_difference": 0.332, "mean_absolute_difference_as_percent_of_the_mean_size": 19.5, "mean_absolute_difference_in_changes_between_members_as_percent_of_their_mean_size": 63.8}, "HSE06-D3 against r²SCAN+rVV10": {"on_each_member's_sign": {"agree": 12, "disagree": 0}, "on_each_pair's_order": {"agree": 53, "disagree": 2, "too_close_to_tell": 11}, "mean_difference": -0.138, "mean_absolute_difference_as_percent_of_the_mean_size": 8.1, "mean_absolute_difference_in_changes_between_members_as_percent_of_their_mean_size": 24.0}, "ωB97M-V against r²SCAN+rVV10": {"on_each_member's_sign": {"agree": 12, "disagree": 0}, "on_each_pair's_order": {"agree": 57, "disagree": 0, "too_close_to_tell": 9}, "mean_difference": -0.0158, "mean_absolute_difference_as_percent_of_the_mean_size": 2.2, "mean_absolute_difference_in_changes_between_members_as_percent_of_their_mean_size": 10.0}}}]}